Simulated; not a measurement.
{"property": "local vibrational modes of a defect", "host": "Hf₀.₅Zr₀.₅O₂ in hafnia's polar orthorhombic form, with Hf and Zr in alternate (001) planes", "formula": "HfZrO4", "defect": "an interstitial H paired with an interstitial O", "symbol": "H_i–O_i", "charge": "-3", "space_group_of_the_host": "Pc", "series": ["Local modes of an interstitial H paired with another defect, in Hf₀.₅Zr₀.₅O₂ in hafnia's polar orthorhombic form, with Hf and Zr in alternate (001) planes", "Local modes of H_i–O_i in Hf₀.₅Zr₀.₅O₂ in hafnia's polar orthorhombic form, with Hf and Zr in alternate (001) planes, by charge", "Local modes of H_i–O_i(-3) across hosts"], "method": "Every value is calculated by DFT, and not measured, in the plane-wave PAW program VASP 6.6.1, and is in the meta-GGA r²SCAN unless it's under another method's name. The cell has 144 sites, on the lattice of r²SCAN in our DFT code, with one mean-value k-point, a cutoff of 500 eV and the PAW files H_GW, Hf_sv_GW, O_GW_new and Zr_sv_GW. Its charge has a uniform background, and its forces no correction for that. Each run began with a rough one in PBEsol, from neutral atoms, whose mismatch in charge can set off a BRMIX warning there. The form and spin that it starts from were the lowest at this charge in HSE06, in a search of many sites, shapes and spins in our DFT code, on an earlier build, in which this charge is stable for some Fermi levels. That leaves out states whose carrier spreads into the host's bands. Such a search misses a lower form in about 4% of cases. r²SCAN relaxed that start, and moved each light atom (H#2 and O#1) by ±0.02 Å along three axes. The other force constants began as the perfect supercell's in r²SCAN, with guessed springs for new bonds. Those that a local mode needs were then calculated, by further moves along it, until at least 95% of it lay along calculated moves. That analysis is by our own code. To compare methods, r²SCAN, the screened hybrid HSE06 and the GGAs PBEsol and RPBE were each set to relax the defect in a cell of 96 sites with one k-point, and to move it there along the highest of those modes, up to three (only the highest of a degenerate set), allowing for a small change in their shape. All keep that one lattice. Each method's own would change its values. There is no dispersion term, spin–orbit coupling, temperature or zero-point expansion of the lattice.", "lab_check": "For modes of H, r²SCAN passed a check against 43 measured lines, mostly stretches, in Si, Ge, III–V and II–VI compounds and oxides. Taking the anharmonic fundamental where one is given, it was 3.3% off on average and 12% at worst, and its changes between defects in one host were 15% off, with the right sign in all 61 that were over 3%. Ten of those stretches have only a harmonic value, which was 5% too high on average. With the same anharmonic shifts, HSE06 was about 4% off (mostly too high), PBEsol 6% (mostly too low) and RPBE 3%. For modes of heavier atoms, r²SCAN passed a check against 45 measured lines in semiconductors, with none in an oxide. It found no mode for one. Its harmonic values of the rest were 2.0% off on average and 9% at worst, and its changes between defects in one host were 8% off, with the right sign in 269 of the 270 that were over 3%. HSE06 was about 2% off, and PBEsol and RPBE 3 to 4% too low. Over both H and heavier atoms, 45 isotope shifts were 4.6% off. Most of the measured lines were read in abstracts, reviews and tables, and no mode in a gap of the host's bands was among them.", "known_error": "Most defects' modes in such crystals differ by under 3% between this cell and a smaller one. But among those for which the smaller was given up, as here, they differed by up to 15%, and no cell larger than this one was tried. Harder PAW files at 950 eV changed 115 defects' modes by 0.5% on average and 7% at most. Moving every atom changed three defects' by at most 0.2%. A mode near a band's edge can count as local in one cell and not in another, and one can be missed if it's weakly localised, above all in a gap, or if it lies mostly on a displaced neighbour. Under 1,000 cm⁻¹ HSE06's values, which come from its forces, are now and then rough. ", "definitions": "A local mode here lies outside the perfect crystal's phonon bands (over 1% above their top, or in a gap and 2.5% clear of them), and has at least 30% of its kinetic energy on the light atoms and their neighbours. The defect's other atoms may have modes of their own, which are given apart, and only where they were calculated and lie over 2% above the bands. The point group is that of the atoms within about 3 Å of the defect, to 0.05 Å. Modes that it makes degenerate are given as one, at their mean, since the cell's shape and its k-points can split them, and can lower the point group too. Wavenumbers are harmonic unless they're called anharmonic, and are for each element's commonest isotope. Whether a mode shows in infrared absorption or Raman scattering isn't calculated. A light atom's force constants and own wavenumbers are with every other atom held, along its three principal axes, and aren't lines of a spectrum. Its quartiles are those of the wavenumbers among which its kinetic energy along that axis is shared once all atoms move. Inside the host's bands these are rough, since they rest mostly on the perfect crystal's force constants, and are no sharp lines. A small v is a vacancy.", "notes": ["A smaller cell, of 96 sites, was tried first and given up. A light atom's bond came out 1.2% off the search's."], "structure_in_r²SCAN": {"shape": "One O lies between the sites, with 2 Zr at 2.05 to 2.10 Å, 1 Hf at 2.08 Å, 5 O at 2.31 to 2.61 Å and 1 H at 2.39 Å. One H lies between the sites, with 2 Zr at 1.93 to 2.21 Å, 1 Hf at 2.07 Å and 3 O at 2.10 to 2.22 Å. Those two atoms are 2.39 Å apart. Of the host's other atoms, these have drawn together: Hf–O from 3.28 to 2.24 Å and O–Zr from 3.45 to 2.67 Å.", "point_group": "C1", "atoms_Å": {"O#1": "0.000 0.000 0.000", "H#2": "1.786 1.584 0.130", "Zr#3": "2.006 -0.273 -0.341", "Hf#4": "2.446 2.183 1.997", "Hf#5": "-0.147 -0.501 2.015", "O#6": "0.858 3.343 0.795", "Zr#7": "-0.307 2.034 -0.426", "O#8": "3.234 1.025 -1.459", "O#9": "1.783 0.232 1.897", "O#10": "0.725 1.004 -1.954", "O#11": "-0.939 1.385 1.675", "O#12": "0.979 -2.041 0.786", "O#13": "-1.810 -1.556 0.737", "O#14": "1.583 0.572 -4.119"}, "largest_force_left_eV/Å": 0.009}, "electrons_in_r²SCAN": {"net_spin_μB": 0, "least_gap_within_one_spin_at_the_k_point_eV": 4.05, "energies_of_other_net_spins_above_it_unrelaxed_with_96_sites_and_one_k_point_eV": {"2 μB": 4.23}}, "top_of_the_host's_phonon_bands_in_r²SCAN": "784 cm⁻¹, from the force constants of a perfect cell of 144 sites. Those lack the long-range field of the longest longitudinal optical waves, which may lie higher, or in a gap. Without that field a gap among the optical bands can also close, and a mode in it then isn't listed.", "local_modes": [{"r²SCAN_wavenumber_cm⁻¹": 1645, "degeneracy": 1, "lies": "110% above the host's phonon bands", "shares_of_its_kinetic_energy": {"H#2": 0.98}, "moves_for_a_longest_of_1": {"H#2": "0.20 -0.91 -0.37"}, "changes_of_bonds_with_those_moves": {"H#2–Zr#3": -0.99, "H#2–Hf#4": 0.53, "H#2–O#6": 0.99, "H#2–Zr#7": 0.28, "H#2–O#8": -0.63, "H#2–O#9": -0.25, "O#1–H#2": -0.47, "H#2–O#10": -0.45}, "isotopes_in_r²SCAN": [{"change": "D in place of H at H#2", "wavenumber_cm⁻¹": 1176, "shift_cm⁻¹": -469.5, "ratio_of_H's_to_D's": 1.399}], "by_method_with_96_sites_and_one_k_point_cm⁻¹": {"r²SCAN": 1667, "HSE06": 1663, "PBEsol": 1626, "RPBE": 1657}, "methods'_range_as_%_of_their_mean": 2.5}, {"r²SCAN_wavenumber_cm⁻¹": 1238, "degeneracy": 1, "lies": "58% above the host's phonon bands", "shares_of_its_kinetic_energy": {"H#2": 0.96}, "moves_for_a_longest_of_1": {"H#2": "-0.09 0.36 -0.93"}, "changes_of_bonds_with_those_moves": {"H#2–Zr#3": 0.13, "H#2–Hf#4": 0.76, "H#2–Zr#7": -0.39, "H#2–O#8": -0.53, "H#2–O#9": 0.99, "O#1–H#2": 0.12, "H#2–O#10": -0.78}, "isotopes_in_r²SCAN": [{"change": "D in place of H at H#2", "wavenumber_cm⁻¹": 899, "shift_cm⁻¹": -339.5, "ratio_of_H's_to_D's": 1.378}], "by_method_with_96_sites_and_one_k_point_cm⁻¹": {"r²SCAN": 1263, "HSE06": 1260, "PBEsol": 1199, "RPBE": 1229}, "methods'_range_as_%_of_their_mean": 5.1}, {"r²SCAN_wavenumber_cm⁻¹": 1004, "degeneracy": 1, "lies": "28% above the host's phonon bands", "shares_of_its_kinetic_energy": {"H#2": 0.89, "O#1": 0.03}, "moves_for_a_longest_of_1": {"H#2": "0.97 0.24 -0.03"}, "changes_of_bonds_with_those_moves": {"H#2–Zr#3": 0.11, "H#2–Hf#4": -0.35, "H#2–O#6": 0.26, "H#2–Zr#7": 0.86, "H#2–O#8": -0.63, "H#2–O#9": 0.17, "O#1–H#2": 0.92, "H#2–O#10": 0.48}, "isotopes_in_r²SCAN": [{"change": "D in place of H at H#2", "no_value": "It then mixes with other modes, or no longer counts as local."}, {"change": "¹⁸O in place of ¹⁶O at O#1", "wavenumber_cm⁻¹": 1003, "shift_cm⁻¹": -1.6}], "by_method_with_96_sites_and_one_k_point_cm⁻¹": {"r²SCAN": 1007, "HSE06": 1011, "PBEsol": 974, "RPBE": 985}, "methods'_range_as_%_of_their_mean": 3.7}, {"r²SCAN_wavenumber_cm⁻¹": 799, "degeneracy": 1, "lies": "2% above the host's phonon bands, but so near them that the longest longitudinal optical waves, which the cell lacks, may reach it", "motion": "It's mostly a motion of other atoms, with under a tenth of its kinetic energy on H#2 and O#1.", "shares_of_its_kinetic_energy": {"O#14": 0.38, "O#10": 0.14, "O#11": 0.08, "O#1": 0.08}, "moves_for_a_longest_of_1": {"O#1": "-0.12 -0.17 0.41", "H#2": "-0.30 -0.06 -0.07", "O#6": "0.03 -0.06 -0.06", "O#8": "-0.07 0.05 -0.14", "O#9": "-0.16 -0.13 0.02", "O#10": "0.24 -0.06 -0.55", "O#11": "0.29 -0.34 -0.07", "O#12": "-0.08 0.07 -0.01", "O#13": "0.07 0.03 0.00", "O#14": "-0.13 0.58 0.81"}, "changes_of_bonds_with_those_moves": {"H#2–Hf#4": 0.17, "H#2–O#6": -0.15, "H#2–Zr#7": -0.27, "H#2–O#8": 0.18, "H#2–O#9": 0.11, "H#2–O#10": 0.18, "O#1–Zr#3": 0.17, "O#1–Hf#5": -0.45, "O#1–Zr#7": 0.25, "O#1–O#10": 0.96, "O#1–O#11": -0.6, "O#1–O#12": -0.32, "O#1–O#13": -0.38}, "isotopes_in_r²SCAN": [{"change": "¹⁸O in place of ¹⁶O at O#1", "wavenumber_cm⁻¹": 797, "shift_cm⁻¹": -2.4}, {"change": "¹⁸O in place of ¹⁶O at O#14", "no_value": "It then mixes with other modes, or no longer counts as local."}]}], "light_atoms_in_r²SCAN": [{"atom": "H#2", "neighbours_Å": {"Zr#3": 1.928, "Hf#4": 2.069, "O#6": 2.097, "Zr#7": 2.212, "O#8": 2.222, "O#9": 2.224, "O#1": 2.391, "O#10": 2.41}, "principal_axes": [{"axis": "-0.20 0.91 0.37", "force_constant_eV/Å²": 9.87, "own_wavenumber_cm⁻¹": 1632, "quartiles_cm⁻¹": [1650, 1650, 1650]}, {"axis": "-0.06 0.37 -0.93", "force_constant_eV/Å²": 5.51, "own_wavenumber_cm⁻¹": 1219, "quartiles_cm⁻¹": [1240, 1240, 1240]}, {"axis": "0.98 0.21 0.02", "force_constant_eV/Å²": 3.44, "own_wavenumber_cm⁻¹": 963, "quartiles_cm⁻¹": [1000, 1000, 1000]}], "harmonic_zero_point_energy_saved_by_D_meV": 68}, {"atom": "O#1", "neighbours_Å": {"Zr#3": 2.053, "Hf#5": 2.082, "Zr#7": 2.1, "O#10": 2.314, "O#11": 2.368, "H#2": 2.391, "O#12": 2.397, "O#13": 2.498}, "principal_axes": [{"axis": "0.27 0.45 -0.85", "force_constant_eV/Å²": 25.2, "own_wavenumber_cm⁻¹": 654, "quartiles_cm⁻¹": [540, 680, 750]}, {"axis": "0.78 -0.62 -0.09", "force_constant_eV/Å²": 19.5, "own_wavenumber_cm⁻¹": 575, "quartiles_cm⁻¹": [440, 620, 680]}, {"axis": "-0.57 -0.64 -0.52", "force_constant_eV/Å²": 12.1, "own_wavenumber_cm⁻¹": 454, "quartiles_cm⁻¹": [340, 420, 520]}]}], "bonds_by_method_with_96_sites_and_one_k_point_Å": {"H#2–Zr#3": {"r²SCAN": 1.919, "HSE06": 1.922, "PBEsol": 1.927, "RPBE": 1.92}, "mean from O#1 to Zr#3 and Zr#7": {"r²SCAN": 2.071, "HSE06": 2.06, "PBEsol": 2.068, "RPBE": 2.075}}, "host_crystal": {"primitive_cell_Å": ["0.0000 5.0511 0.0000", "-0.0077 0.0000 5.0781", "5.2654 0.0000 -0.0080"], "supercell_matrices": {"144 sites": [[-2, 1, -1], [1, -2, -1], [-1, -2, 1]], "96 sites": [[0, 0, 2], [1, 2, 0], [-2, 0, 1]]}}, "run_times": ["r²SCAN relaxation, force constants and local modes, in VASP, in the small cell (98 atoms): 9,021 s on 16 vCPUs (Intel Xeon).", "r²SCAN relaxation, force constants and local modes, in VASP, in the main cell (146 atoms): 6,979 s on 32 vCPUs (AMD EPYC).", "r²SCAN relaxation and displacements, in VASP, in the small cell (98 atoms): 1,714 s on 16 vCPUs (AMD EPYC).", "HSE06 relaxation and displacements, in VASP, in the small cell (98 atoms): 9,402 s on 32 vCPUs (AMD EPYC).", "PBEsol relaxation and displacements, in VASP, in the small cell (98 atoms): 1,737 s on 16 vCPUs (AMD EPYC).", "RPBE relaxation and displacements, in VASP, in the small cell (98 atoms): 1,193 s on 16 vCPUs (AMD EPYC).", "r²SCAN single point at another spin, in VASP, in the small cell (98 atoms): 419 s on 16 vCPUs (Intel Xeon)."]}